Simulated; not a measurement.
{"formula": "Sr6ZnNb2O12", "space_group": "C2/m", "property": "Bader charges", "method": {"name": "r²SCAN, with Bader's analysis of the density", "program": "our DFT code", "known_error": "In our tests on over 100 crystals, our DFT code's and VASP's mean charges of an element differed by 0.01 e in the median, and by about 0.3 e at most, in perchlorates, where our DFT code's match a calculation with all the electrons."}, "notes": ["Sites are numbered by element in the order of the structure's list, and are given only where an element's atoms differ by 0.05 e or more.", "A Bader charge is not an oxidation state: in a salt it's usually smaller, and in an alloy it also counts how the atoms share the space.", "Our own script averages the atoms' charges, and gives any maximum of the density on a bond between two like atoms of a non-metal or metalloid to those atoms.", "The remaining notes are on the crystal's structure and ground state.", "The gap in r²SCAN is typically 20 to 30% too narrow, by our tests."], "values": {"mean_charges_e": {"Sr": 1.6, "Zn": 1.36, "Nb": 2.82, "O": -1.38}, "charges_of_unlike_sites_e": {"O1": -1.36, "O2": -1.48, "O3": -1.41, "O4": -1.4, "O5": -1.33}, "mean_basin_volumes_Å3": {"Sr": 16.9, "Zn": 8.2, "Nb": 8.6, "O": 14.6}}, "structure": {"cell": {"a": 16.893, "b": 5.642, "c": 6.949, "beta": 113.91}, "sites": [["Sr", "4i", 0.1093, 0, 0.7089], ["Sr", "4i", 0.2039, 0, 0.2942], ["Sr", "4i", 0.4505, 0, 0.7092], ["Zn", "2a", 0, 0, 0], ["Nb", "4i", 0.3358, 0, 0.0017], ["O", "4e", 0.25, 0.25, 0], ["O", "4i", 0.0574, 0, 0.3376], ["O", "4i", 0.2807, 0, 0.6826], ["O", "4i", 0.3864, 0, 0.317], ["O", "8j", 0.086, 0.2566, 0.0009]], "relaxed_in": "r²SCAN", "starting_structure": "a guess, made by putting other elements into another crystal's structure, and relaxing or resizing it with learned potentials"}, "ground_state": {"method": "r²SCAN", "program": "our DFT code", "energy_above_hull_meV_per_atom": 0, "magnetic_order": "none"}, "run_times": {"this_property": ["Our DFT code, r²SCAN single point with Bader charges (21 atoms, 144 k-points): 16 s on 16 vCPUs (AMD EPYC)."]}}